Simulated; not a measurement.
{"series": "Pairs of S on a site of C with a defect on a site of Si in 4H-SiC, at the charge +3", "what_changes": "the partner", "about": "These values are gathered from the members' own records, and the series may have further members that aren't given here. A pair of members is compared in the methods that have both. The methods disagree on it if two put it in opposite orders, each by more than any stated margin, and it's otherwise too close to tell if one is within that margin. Signs are counted likewise. A percentage is null where the mean size is within the margin. Agreement between methods doesn't show that they're right.", "quantities": [{"quantity": "the relaxation volume with the Fermi level tied to the conduction band's edge, in Å³", "methods_and_checks": ["Plane-wave PAW DFT, from supercells' stresses, with each method on its own lattice. Against measurements, and as a share of their mean size, HSE06 missed the volumes of 12 dopants in Si, Ge, GaAs and diamond by 20% on average, the pressure shifts of 16 levels in Si, Ge, GaAs and InP by 19%, and the traceless dipoles of 6 defects in Si and diamond by 26%, with every clear sign right. Most of those levels' shifts are largely the band's own. No other host was checked, and so no oxide or nitride."], "members": [{"member": "As on a site of Si", "note": "In the search this pair lay above its separated parts at every Fermi level, so it isn't bound, and would last only while they can't move.", "HSE06": 12.8, "DD-r²SCAN": 13.2, "r²SCAN": 13.4}, {"member": "P on a site of Si", "note": "In the search this pair lay above its separated parts at every Fermi level, so it isn't bound, and would last only while they can't move.", "HSE06": 8.8, "DD-r²SCAN": 9.2, "r²SCAN": 9.3}], "agreement": {"margin": 0.7, "all methods": {"on_each_member's_sign": {"agree": 2, "disagree": 0}, "on_each_pair's_order": {"agree": 1, "disagree": 0}}, "DD-r²SCAN against HSE06": {"on_each_member's_sign": {"agree": 2, "disagree": 0}, "on_each_pair's_order": {"agree": 1, "disagree": 0}, "mean_difference": 0.4, "mean_absolute_difference_as_percent_of_the_mean_size": 3.7, "mean_absolute_difference_in_changes_between_members_as_percent_of_their_mean_size": 0.0}, "r²SCAN against HSE06": {"on_each_member's_sign": {"agree": 2, "disagree": 0}, "on_each_pair's_order": {"agree": 1, "disagree": 0}, "mean_difference": 0.55, "mean_absolute_difference_as_percent_of_the_mean_size": 5.1, "mean_absolute_difference_in_changes_between_members_as_percent_of_their_mean_size": 2.5}}}]}